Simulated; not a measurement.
{"formula": "FrReCl6", "space_group": "C2/c", "property": "magnetic ground state among collinear orders", "method": {"name": "r²SCAN+rVV10", "program": "dft", "known_error": "On oxides and halides that come out as metals without a U in our tests, it told rightly whether a magnet has a net moment or is an antiferromagnet in 25 of 44, and gave moments to 32 of 38 that have no magnetic order."}, "notes": ["The moments are spins alone, and a site's is that within a sphere whose radius is about 0.4 of its atom's shortest bond. That holds only a third to three quarters of a 4d or 5d ion's spin.", "A label such as Cl1 counts that element's sites, in the structure's order.", "The values with spin–orbit coupling rest on a further run, with no atom moved and the spins started along c. All the others leave it out.", "The polarisation is averaged over about 0.1 eV.", "Nearly all the compounds of Fr from which the hull is built are copies of like elements' compounds, so a missing competing phase is likelier than usual.", "Without a U, r²SCAN+rVV10 can turn an insulating oxide or halide with moments into a metal.", "The magnetic orders were compared without spin–orbit coupling, which is strong on Re, and can change which is lowest.", "r²SCAN+rVV10 can give a metal moments that are too large, or that the real one lacks, and can choose the wrong order."], "caution": "Some of these results are doubtful; see the notes after them.", "values": {"magnetic_order": "ferromagnetic", "kind_of_order_is_decided_in_this_method": false, "net_moment_μB_per_formula_unit": 2.0, "magnetisation_T": 0.1, "site_moments_μB": {"Re": 1.21, "Cl1": 0.05, "Cl2": 0.03}, "spin_polarisation_at_fermi_level_percent": 100, "whole_band_gap_of_the_insulating_spin_eV": 2.04, "with_spin_orbit": {"sizes_of_spin_moments_μB": {"Re": 1.17}, "net_spin_moment_μB_per_formula_unit": 1.94}, "without_it_on_the_same_k_points": {"sizes_of_spin_moments_μB": {"Re": 1.21}, "net_spin_moment_μB_per_formula_unit": 2.0}, "list_of_orders": [{"order": "parallel spins", "energy_meV_per_magnetic_atom": 0}, {"order": "spins opposed in none of the Re–Re pairs at 6.17 Å, half at 6.81 Å and none at 6.83 Å", "energy_meV_per_magnetic_atom": 2.0}, {"order": "spins opposed in none of the Re–Re pairs at 6.17 Å, none at 6.81 Å and all at 6.83 Å", "energy_meV_per_magnetic_atom": 3.9}, {"order": "spins opposed in none of the Re–Re pairs at 6.17 Å, all at 6.81 Å and none at 6.83 Å", "energy_meV_per_magnetic_atom": 4.1}, {"order": "spins opposed in all of the Re–Re pairs at 6.17 Å, half at 6.81 Å and half at 6.83 Å", "energy_meV_per_magnetic_atom": 9.3}]}, "structure": {"cell": {"a": 12.18, "b": 6.174, "c": 12.131, "beta": 101.43}, "sites": [["Fr", "4e", 0, 0.113, 0.25], ["Re", "4c", 0.25, 0.25, 0], ["Cl", "8f", 0.0811, 0.3855, 0.8994], ["Cl", "8f", 0.159, 0.0601, 0.5419], ["Cl", "8f", 0.2156, 0.4178, 0.1601]], "relaxed_in": "r²SCAN+rVV10", "starting_structure": "a guess, made by putting other elements into another crystal's structure, with its cell estimated from like compounds, by learned potentials and a fit to DFT's volumes"}, "ground_state": {"method": "r²SCAN+rVV10", "program": "dft", "energy_above_hull_meV_per_atom": 0}, "notes_on_the_results": {"notes": ["By their coarse meshes of k-points, the list's energies can be several meV off.", "The magnetic order is undecided, since the lowest states are too close to rank with confidence. One of them has opposed spins and no net moment, and the values are for another.", "This is the lowest state found from nine collinear starts. The list's distances and energies, per Re, are from rougher runs with fewer k-points, on the structure relaxed from parallel spins. With the full k-points, and relaxed only where that promised a gain, the best other state of short period (spins opposed in none of the pairs at 6.17 Å, none at 6.81 Å and all at 6.83 Å) lies 3.9 meV per Re higher. An order that turns over less often, as with two layers up and two down, or unevenly, as with one spin in four, lies closer to parallel spins, at +2.0 meV per Re with the full k-points, but isn't counted as the best other state. The list leaves out further states, from +6.0 up.", "It is a half-metal, with its gap in the minority spin."]}}